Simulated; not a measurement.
{"material": "Fm-3m Al(111) on I-42d AgAlTe₂(110)", "family": "metals on semiconductors and insulators", "design": {"substrate": "AgAlTe2", "film": "Al", "fit": 1}, "method": "One abrupt interface between two stoichiometric slabs in vacuum, at 0 K, with the film strained to the substrate. Indices are on the axes of each space group's standard setting. Each crystal was relaxed beforehand in r²SCAN+rVV10 in VASP. The learned potential PET-MAD ranked its faces and endings, and with D3 chose the arrangement, and but for magnetic metals and some other magnets set the film's thinning and inner displacements and each slab's far face, which DFT holds as they are. r²SCAN+rVV10 in our DFT code (PAW, 480 eV, dipole correction) relaxed up to 6 Å on each side of the interface, and the same atoms of each slab alone, for up to three pairs of endings. The values are those of the pair with the highest work of separation less the cost of its two cuts, which is the potential's less what the bare slabs gain in DFT. Band edges are those of the unstrained bulk crystals in HSE06, plus any spin–orbit shift from r²SCAN in VASP, lined up by the atoms' potentials in each slab's middle, and followed to the interface along any field there.", "check_against_measurements": {"summary": "The barriers were compared with published measurements on 249 pairs, whatever face was measured and with a pair's two barriers related by its measured gap, and were 0.45 eV off for electrons and 0.53 for holes (root mean square), with the largest misses on wide gaps. Their differences between two substrates under one metal beat predicting none, though for electrons only narrowly without the gaps of over 5 eV, but those between two metals on one substrate didn't: they were 0.44 eV off against 0.38, though 70% of those measured at 0.2 eV or more had the right sign. The works were compared with those of 62 pairs, mostly from liquid drops on ceramics or glass and then raised by 28% (the median by which the solid metals' calculated surface energies exceed their liquids' measured surface tensions), and were 0.76 J/m² too high on average, most of all on nitrides, SiC and diamond, and their differences were worse than predicting none (1.04 against 0.54 J/m²). The dipole is unchecked. Where two metals' barriers were calculated to differ by 0.65 eV or more, the measured difference was typically a third of that, so a ranking of metals is the calculation's, and may not hold in real contacts. The 25 electron barriers that were calculated at 0.6 eV or less, with 1.5 eV or more for holes, were 0.5 eV too low on average. About a fifth of the library was added after this comparison: most of its magnets, ordered alloys and semimetals, every crystal of over 24 atoms, and those with Pr, Nd or a noble gas. Eleven electron barriers with those metals, seven of them Cr's, were then 0.77 eV off, or 0.43 without Cr on BN, which was 2.2 eV too low. Three more were stopped unfinished.", "properties": {"electron barrier": {"bar": "missed, with an error in a change of substrate of 0.63 eV, against a bar of 0.40 and 1.31 for predicting no change", "least_change_taken_as_resolved": "0.65 eV"}, "hole barrier": {"bar": "missed, with an error in a change of substrate of 0.80 eV, against a bar of 0.40 and 1.71 for predicting no change", "least_change_taken_as_resolved": "0.8 eV"}}, "failed": {"a barrier's change between two metals on one substrate": "an error of 0.44 eV, against a bar of 0.40 and 0.38 for predicting no change", "work of separation": "an error in a change of 1.04 J/m², against a bar of 0.45 and 0.54 for predicting no change"}}, "known_limit": "Against measurements of liquid metals on crystals with a gap, this method's works of separation did worse than predicting no change. They are those of ideal, clean faces, and can be many times the measured ones, above all on diamond, SiC and nitrides. Our DFT code often warns that a k-mesh, which is shifted off Γ, lacks the crystal's symmetry. For 107 bulk crystals with that warning, the HSE06 gaps were within 0.1 eV of VASP's. Its effect on the slabs is untested.", "warnings": ["Nothing tests how far the two crystals would react in time, or whether this interface could be grown. Other faces, endings or oxygen contents can give very different values."], "substrate": {"formula": "AgAlTe2", "space_group": "I-42d", "lattice_lengths_A": [6.338, 6.338, 12.03], "face": "(110)", "cells_in_the_ending": 1, "outer_planes_before_relaxing": "AgAlTe₂, AgAlTe₂ at 2.3 Å", "on_the_relaxed_bare_face": "each element's outermost atom lies at a depth of 0.0 Å for Te, 1.3 Å for Al and 1.3 Å for Ag", "hse06_gap_eV": 1.96, "r2scan_rvv10_gap_without_spin_orbit_coupling_eV": 1.71, "spin_orbit_coupling_included": true, "bare_ionisation_energy_eV": 5.51, "bare_electron_affinity_eV": 3.55}, "film": {"formula": "Al", "space_group": "Fm-3m", "lattice_lengths_A": [3.978, 3.978, 3.978], "face": "(111)", "cells_in_the_ending": 1, "outer_planes_before_relaxing": "Al, Al at 2.3 Å", "note": "The lattice lengths are the unstrained crystal's, and the bare levels the strained film's.", "bare_work_function_eV": 4.09}, "fit": "24 cells of Al(111) on 3 of AgAlTe₂(110), with [23-5] along [001], in 161.7 Å² and 252 atoms; the film is strained by +0.8% and −2.4% in the plane and +0.9% along its normal", "values": {"electron_barrier_eV": 1.03, "hole_barrier_eV": 0.93, "work_of_separation_J_per_m2": 0.63, "shortest_distance_across_A": 2.62, "interface_dipole_eV": -0.49}, "standard_errors": {}, "definitions": {"electron_barrier_eV": "The substrate's conduction edge less the Fermi level.", "hole_barrier_eV": "The Fermi level less the substrate's valence edge.", "work_of_separation_J_per_m2": "The energy to part the interface into two relaxed slabs, with the film still strained.", "shortest_distance_across_A": "The shortest distance between an atom of the substrate and one of the film.", "interface_dipole_eV": "How far joining raises the film's levels against the substrate's, from where a common vacuum level puts them."}, "search": ["the learned potential PET-MAD, with D3's dispersion, relaxed 32 placings, and has a work of separation of 0.79 J/m² for this one", "AgAlTe₂ ends, before relaxing and in one cell of its face, in AgAlTe₂, AgAlTe₂ at 2.3 Å"], "other_endings": [], "bonding": "shortest distance across 2.62 Å (Al–Al, the film's atom first); contacts within 1.17 times their covalent radii and 0.7 Å of both atoms' shortest: Al–Al 1.9 per nm² at 2.62–2.74 Å, Al–Ag 5.6 per nm² at 2.63–2.86 Å, Al–Te 4.3 per nm² at 2.82–2.94 Å", "structure": {"cell_A": [[-9.647, 7.187, 0.0], [-3.209, -14.375, 0.0], [0.0, 0.0, 46.08]], "symbols": "Te Ag Al Te Te Ag Al Te Te Ag Al Te Te Ag Al Te Te Ag Al Te Te Ag Al Te Te Ag Al Te Te Ag Al Te Te Ag Al Te Te Ag Al Te Te Ag Al Te Te Ag Al Te Te Ag Al Te Te Ag Al Te Te Ag Al Te Te Ag Al Te Te Ag Al Te Te Ag Al Te Te Ag Al Te Te Ag Al Te Te Ag Al Te Te Ag Al Te Te Ag Al Te Te Ag Al Te Te Ag Al Te Te Ag Al Te Te Ag Al Te Al Al Al Al Al Al Al Al Al Al Al Al Al Al Al Al Al Al Al Al Al Al Al Al Al Al Al Al Al Al Al Al Al Al Al Al Al Al Al Al Al Al Al Al Al Al Al Al Al Al Al Al Al Al Al Al Al Al Al Al Al Al Al Al Al Al Al Al Al Al Al Al Al Al Al Al Al Al Al Al Al Al Al Al Al Al Al Al Al Al Al Al Al Al Al Al Al Al Al Al Al Al Al Al Al Al Al Al Al Al Al Al Al Al Al Al Al Al Al Al Al Al Al Al Al Al Al Al Al Al Al Al Al Al Al Al Al Al Al Al Al Al Al Al", "substrate_atoms": 108, "positions_from_the_learned_potential_A": [[-5.15, -4.34, 6.73], [-5.7, -6.69, 8.0], [-3.21, -3.38, 8.0], [-2.73, -0.9, 7.38], [-1.38, -4.48, 9.47], [-6.01, -3.73, 9.28], [-1.62, -7.11, 9.56], [-6.2, -0.89, 9.71], [-2.49, -0.83, 11.69], [-2.68, -3.59, 11.79], [-5.36, -7.19, 11.79], [-5.28, -4.57, 11.88], [-6.35, -0.97, 13.94], [-11.25, -0.0, 14.03], [-6.43, -3.59, 14.03], [-1.42, -4.42, 14.12], [-5.17, -4.42, 16.18], [-5.36, -7.19, 16.27], [-2.68, -3.59, 16.27], [-2.6, -0.97, 16.36], [-1.53, -4.57, 18.42], [-6.43, -3.59, 18.51], [-1.6, -7.19, 18.51], [-6.24, -0.83, 18.6], [-2.45, -0.9, 20.59], [-2.62, -3.69, 20.82], [-5.33, -7.2, 20.78], [-5.26, -4.58, 20.81], [-6.39, -0.99, 22.95], [-1.7, -7.13, 22.88], [-6.49, -3.61, 22.9], [-1.35, -4.41, 23.18], [-5.08, -4.59, 24.87], [-5.45, -7.45, 25.6], [-2.64, -3.46, 25.31], [-2.87, -0.83, 25.15], [-7.3, 2.84, 6.73], [-7.84, 0.5, 8.0], [-5.36, 3.8, 8.0], [-8.09, -8.08, 7.38], [-6.73, -11.67, 9.47], [-8.16, 3.46, 9.28], [-3.77, 0.08, 9.56], [-11.56, -8.08, 9.71], [-7.85, -8.01, 11.69], [-4.82, 3.59, 11.79], [-7.5, -0.0, 11.79], [-7.42, 2.62, 11.88], [-8.5, 6.22, 13.94], [-3.75, -0.0, 14.03], [-8.57, 3.59, 14.03], [-6.77, -11.61, 14.12], [-7.31, 2.77, 16.18], [-7.5, -0.0, 16.27], [-4.82, 3.59, 16.27], [-7.95, -8.16, 16.36], [-3.67, 2.62, 18.42], [-8.57, 3.59, 18.51], [-3.75, -0.0, 18.51], [-11.6, -8.01, 18.6], [-7.83, -8.02, 20.63], [-8.02, -10.78, 20.75], [-7.5, -0.0, 20.76], [-7.4, 2.62, 20.81], [-8.59, 6.21, 23.01], [-3.85, 0.07, 22.71], [-8.53, 3.59, 22.95], [-6.67, -11.6, 23.02], [-7.06, 2.59, 24.89], [-7.13, -0.25, 25.64], [-7.82, -10.72, 25.21], [-8.18, -8.1, 25.12], [-3.01, -11.53, 6.73], [-3.55, -13.88, 8.0], [-10.71, -3.38, 8.0], [-10.24, -0.9, 7.38], [-8.88, -4.48, 9.47], [-3.87, -10.92, 9.28], [-9.12, -7.11, 9.56], [-4.06, -8.08, 9.71], [-9.99, -0.83, 11.69], [-10.18, -3.59, 11.79], [0.0, 0.0, 11.79], [-3.13, -11.75, 11.88], [-4.2, -8.16, 13.94], [-9.11, -7.19, 14.03], [-4.28, -10.78, 14.03], [-8.92, -4.42, 14.12], [-3.02, -11.61, 16.18], [0.0, 0.0, 16.27], [-10.18, -3.59, 16.27], [-10.1, -0.97, 16.36], [-9.03, -4.57, 18.42], [-4.28, -10.78, 18.51], [-9.11, -7.19, 18.51], [-4.09, -8.01, 18.6], [-9.99, -0.82, 20.65], [-10.13, -3.59, 20.76], [-9.64, 7.18, 20.76], [-3.07, -11.77, 20.79], [-4.26, -8.15, 23.02], [-9.27, -7.07, 22.76], [-4.22, -10.77, 22.9], [-8.96, -4.36, 23.16], [-2.94, -11.76, 24.97], [-9.65, 6.22, 25.68], [-10.08, -3.5, 25.44], [-10.02, -0.81, 25.2], [-5.35, 2.05, 39.35], [-6.77, 1.26, 37.02], [-6.71, 2.87, 34.71], [-5.32, 2.07, 32.39], [-6.71, 1.29, 30.09], [-6.74, 2.94, 27.68], [-6.82, -0.34, 39.35], [-8.24, -1.13, 37.02], [-8.18, 0.47, 34.71], [-6.79, -0.32, 32.39], [-8.19, -1.13, 30.1], [-8.19, 0.51, 27.92], [-4.01, -0.34, 39.35], [-5.43, -1.13, 37.02], [-5.36, 0.47, 34.71], [-3.98, -0.32, 32.39], [-5.39, -1.12, 30.06], [-5.38, 0.52, 27.75], [-5.48, -2.74, 39.35], [-6.9, -3.53, 37.02], [-6.84, -1.92, 34.71], [-5.45, -2.72, 32.39], [-6.87, -3.53, 30.04], [-6.81, -1.93, 27.7], [-6.95, -5.13, 39.35], [-8.37, -5.93, 37.02], [-8.31, -4.32, 34.71], [-6.93, -5.12, 32.39], [-8.32, -5.91, 30.1], [-8.34, -4.31, 27.54], [-8.43, -7.53, 39.35], [-9.84, -8.32, 37.02], [-9.78, -6.71, 34.71], [-8.4, -7.51, 32.39], [-9.8, -8.32, 30.09], [-9.78, -6.68, 27.88], [-1.2, -0.34, 39.35], [-2.61, -1.13, 37.02], [-2.55, 0.47, 34.71], [-1.17, -0.32, 32.39], [-2.58, -1.11, 30.05], [-2.5, 0.5, 27.71], [-2.67, -2.74, 39.35], [-4.09, -3.53, 37.02], [-4.02, -1.92, 34.71], [-2.64, -2.72, 32.39], [-4.06, -3.52, 30.07], [-4.01, -1.9, 27.74], [-4.14, -5.13, 39.35], [-5.56, -5.93, 37.02], [-5.5, -4.32, 34.71], [-4.11, -5.12, 32.39], [-5.52, -5.9, 30.04], [-5.5, -4.28, 27.61], [-5.61, -7.53, 39.35], [-7.03, -8.32, 37.02], [-6.97, -6.71, 34.71], [-5.58, -7.51, 32.39], [-6.99, -8.31, 30.04], [-6.96, -6.68, 27.76], [-7.09, -9.92, 39.35], [-5.29, 3.66, 37.02], [-8.44, -9.11, 34.71], [-7.06, -9.91, 32.39], [-5.24, 3.66, 30.04], [-8.48, -9.1, 27.74], [-9.5, 4.45, 39.35], [-1.27, -3.53, 37.02], [-1.21, -1.92, 34.71], [-9.47, 4.47, 32.39], [-1.25, -3.53, 30.1], [-1.2, -1.99, 27.82], [-1.33, -5.13, 39.35], [-2.74, -5.93, 37.02], [-2.68, -4.32, 34.71], [-1.3, -5.12, 32.39], [-2.71, -5.92, 30.1], [-2.64, -4.36, 27.74], [-2.8, -7.53, 39.35], [-4.22, -8.32, 37.02], [-4.16, -6.71, 34.71], [-2.77, -7.51, 32.39], [-4.2, -8.31, 30.07], [-4.08, -6.72, 27.76], [-4.27, -9.92, 39.35], [-5.69, -10.72, 37.02], [-5.63, -9.11, 34.71], [-4.24, -9.91, 32.39], [-5.66, -10.72, 30.04], [-5.57, -9.14, 27.73], [-5.75, -12.32, 39.35], [-3.95, 1.26, 37.02], [-3.89, 2.87, 34.71], [-5.72, -12.3, 32.39], [-3.91, 1.28, 30.06], [-3.86, 2.86, 27.59], [-6.69, 4.45, 39.35], [-8.11, 3.66, 37.02], [-8.05, 5.27, 34.71], [-6.66, 4.47, 32.39], [-8.06, 3.68, 30.08], [-8.06, 5.31, 27.68], [-8.16, 2.05, 39.35], [-9.58, 1.26, 37.02], [-9.52, 2.87, 34.71], [-8.13, 2.07, 32.39], [-9.57, 1.27, 30.15], [-9.52, 2.83, 27.85], [-9.64, -0.34, 39.35], [-11.05, -1.13, 37.02], [-10.99, 0.47, 34.71], [-9.61, -0.32, 32.39], [-11.01, -1.11, 30.09], [-10.98, 0.43, 27.62], [-11.11, -2.74, 39.35], [-2.88, -10.72, 37.02], [-2.82, -9.11, 34.71], [-11.08, -2.72, 32.39], [-2.87, -10.71, 30.12], [-2.79, -9.13, 27.88], [-2.93, -12.32, 39.35], [-4.35, -13.11, 37.02], [-4.29, -11.5, 34.71], [-2.9, -12.3, 32.39], [-4.33, -13.09, 30.09], [-4.24, -11.49, 27.51], [-8.3, -2.74, 39.35], [-9.71, -3.53, 37.02], [-9.65, -1.92, 34.71], [-8.27, -2.72, 32.39], [-9.65, -3.53, 30.08], [-9.62, -1.94, 27.84], [-9.77, -5.13, 39.35], [-11.18, -5.93, 37.02], [-11.12, -4.32, 34.71], [-9.74, -5.12, 32.39], [-11.15, -5.91, 30.16], [-11.1, -4.3, 27.89], [-11.24, -7.53, 39.35], [-9.45, 6.05, 37.02], [-12.6, -6.71, 34.71], [-11.21, -7.51, 32.39], [-9.4, 6.06, 30.07], [-12.56, -6.66, 27.86]], "relaxed_positions_A": [[-5.15, -4.34, 6.73], [-5.7, -6.69, 8.0], [-3.21, -3.38, 8.0], [-2.73, -0.9, 7.38], [-1.38, -4.48, 9.47], [-6.01, -3.73, 9.28], [-1.62, -7.11, 9.56], [-6.2, -0.89, 9.71], [-2.49, -0.83, 11.69], [-2.68, -3.59, 11.79], [-5.36, -7.19, 11.79], [-5.28, -4.57, 11.88], [-6.35, -0.97, 13.94], [-11.25, 0.0, 14.03], [-6.43, -3.59, 14.03], [-1.42, -4.42, 14.12], [-5.17, -4.42, 16.18], [-5.36, -7.19, 16.27], [-2.68, -3.59, 16.27], [-2.6, -0.97, 16.36], [-1.53, -4.57, 18.42], [-6.43, -3.59, 18.51], [-1.6, -7.19, 18.51], [-6.24, -0.83, 18.6], [-2.44, -0.92, 20.57], [-2.63, -3.71, 20.84], [-5.33, -7.18, 20.78], [-5.28, -4.56, 20.81], [-6.37, -0.97, 22.95], [-1.72, -7.12, 22.83], [-6.49, -3.59, 22.93], [-1.36, -4.4, 23.2], [-5.05, -4.58, 24.88], [-5.47, -7.47, 25.62], [-2.64, -3.44, 25.34], [-2.76, -0.81, 25.09], [-7.3, 2.84, 6.73], [-7.84, 0.5, 8.0], [-5.36, 3.8, 8.0], [-8.09, -8.08, 7.38], [-6.73, -11.67, 9.47], [-8.16, 3.46, 9.28], [-3.77, 0.08, 9.56], [-11.56, -8.08, 9.71], [-7.85, -8.01, 11.69], [-4.82, 3.59, 11.79], [-7.5, 0.0, 11.79], [-7.42, 2.62, 11.88], [-8.5, 6.22, 13.94], [-3.75, 0.0, 14.03], [-8.57, 3.59, 14.03], [-6.77, -11.61, 14.12], [-7.31, 2.77, 16.18], [-7.5, 0.0, 16.27], [-4.82, 3.59, 16.27], [-7.95, -8.16, 16.36], [-3.67, 2.62, 18.42], [-8.57, 3.59, 18.51], [-3.75, 0.0, 18.51], [-11.6, -8.01, 18.6], [-7.82, -8.02, 20.63], [-8.04, -10.78, 20.74], [-7.5, 0.0, 20.77], [-7.42, 2.62, 20.8], [-8.56, 6.23, 23.0], [-3.84, 0.07, 22.68], [-8.54, 3.61, 22.95], [-6.68, -11.6, 22.99], [-7.06, 2.59, 24.87], [-7.12, -0.27, 25.64], [-7.81, -10.75, 25.22], [-8.17, -8.14, 25.08], [-3.01, -11.53, 6.73], [-3.55, -13.88, 8.0], [-10.71, -3.38, 8.0], [-10.24, -0.9, 7.38], [-8.88, -4.48, 9.47], [-3.87, -10.92, 9.28], [-9.12, -7.11, 9.56], [-4.06, -8.08, 9.71], [-9.99, -0.83, 11.69], [-10.18, -3.59, 11.79], [0.0, 0.0, 11.79], [-3.13, -11.75, 11.88], [-4.2, -8.16, 13.94], [-9.11, -7.19, 14.03], [-4.28, -10.78, 14.03], [-8.92, -4.42, 14.12], [-3.02, -11.61, 16.18], [0.0, 0.0, 16.27], [-10.18, -3.59, 16.27], [-10.1, -0.97, 16.36], [-9.03, -4.57, 18.42], [-4.28, -10.78, 18.51], [-9.11, -7.19, 18.51], [-4.09, -8.01, 18.6], [-9.98, -0.84, 20.64], [-10.11, -3.62, 20.8], [-9.64, 7.19, 20.77], [-3.07, -11.76, 20.77], [-4.27, -8.13, 23.02], [-9.26, -7.04, 22.74], [-4.23, -10.76, 22.9], [-8.97, -4.35, 23.22], [-2.96, -11.75, 24.94], [-9.57, 6.19, 25.67], [-10.14, -3.44, 25.46], [-10.03, -0.77, 25.17], [-5.33, 2.03, 39.39], [-6.75, 1.24, 37.06], [-6.69, 2.85, 34.75], [-5.3, 2.05, 32.44], [-6.7, 1.27, 30.12], [-6.71, 2.92, 27.71], [-6.8, -0.36, 39.39], [-8.22, -1.16, 37.06], [-8.16, 0.45, 34.75], [-6.77, -0.34, 32.44], [-8.18, -1.14, 30.13], [-8.16, 0.5, 27.93], [-3.99, -0.36, 39.39], [-5.41, -1.16, 37.06], [-5.35, 0.45, 34.75], [-3.96, -0.34, 32.44], [-5.38, -1.13, 30.11], [-5.36, 0.5, 27.76], [-5.46, -2.76, 39.39], [-6.88, -3.55, 37.06], [-6.82, -1.94, 34.75], [-5.43, -2.74, 32.44], [-6.84, -3.54, 30.09], [-6.81, -1.93, 27.72], [-6.94, -5.15, 39.39], [-8.35, -5.95, 37.06], [-8.29, -4.34, 34.75], [-6.91, -5.14, 32.44], [-8.31, -5.92, 30.15], [-8.3, -4.31, 27.64], [-8.41, -7.55, 39.39], [-9.82, -8.34, 37.06], [-9.76, -6.73, 34.75], [-8.38, -7.53, 32.44], [-9.79, -8.33, 30.13], [-9.75, -6.67, 27.86], [-1.18, -0.36, 39.39], [-2.59, -1.16, 37.06], [-2.53, 0.45, 34.75], [-1.15, -0.34, 32.44], [-2.58, -1.13, 30.09], [-2.52, 0.49, 27.71], [-2.65, -2.76, 39.39], [-4.07, -3.55, 37.06], [-4.01, -1.94, 34.75], [-2.62, -2.74, 32.44], [-4.04, -3.53, 30.11], [-4.0, -1.91, 27.8], [-4.12, -5.15, 39.39], [-5.54, -5.95, 37.06], [-5.48, -4.34, 34.75], [-4.09, -5.14, 32.44], [-5.51, -5.92, 30.09], [-5.48, -4.29, 27.65], [-5.6, -7.55, 39.39], [-7.01, -8.34, 37.06], [-6.95, -6.73, 34.75], [-5.57, -7.53, 32.44], [-6.99, -8.33, 30.08], [-6.94, -6.68, 27.8], [-7.07, -9.95, 39.39], [-5.27, 3.64, 37.06], [-8.42, -9.13, 34.75], [-7.04, -9.93, 32.44], [-5.25, 3.65, 30.08], [-8.46, -9.1, 27.75], [-9.48, 4.43, 39.39], [-1.25, -3.55, 37.06], [-1.19, -1.94, 34.75], [-9.46, 4.45, 32.44], [-1.24, -3.54, 30.12], [-1.16, -1.95, 27.83], [-1.31, -5.15, 39.39], [-2.73, -5.95, 37.06], [-2.67, -4.34, 34.75], [-1.28, -5.14, 32.44], [-2.69, -5.94, 30.14], [-2.62, -4.35, 27.79], [-2.78, -7.55, 39.39], [-4.2, -8.34, 37.06], [-4.14, -6.73, 34.75], [-2.75, -7.53, 32.44], [-4.19, -8.32, 30.11], [-4.08, -6.71, 27.78], [-4.26, -9.95, 39.39], [-5.67, -10.74, 37.06], [-5.61, -9.13, 34.75], [-4.23, -9.93, 32.44], [-5.65, -10.74, 30.08], [-5.56, -9.13, 27.76], [-5.73, -12.34, 39.39], [-3.93, 1.24, 37.06], [-3.87, 2.85, 34.75], [-5.7, -12.32, 32.44], [-3.9, 1.26, 30.1], [-3.84, 2.86, 27.63], [-6.67, 4.43, 39.39], [-8.09, 3.64, 37.06], [-8.03, 5.25, 34.75], [-6.64, 4.45, 32.44], [-8.05, 3.65, 30.12], [-8.03, 5.3, 27.73], [-8.14, 2.03, 39.39], [-9.56, 1.24, 37.06], [-9.5, 2.85, 34.75], [-8.11, 2.05, 32.44], [-9.55, 1.25, 30.17], [-9.5, 2.83, 27.84], [-9.62, -0.36, 39.39], [-11.03, -1.16, 37.06], [-10.97, 0.45, 34.75], [-9.59, -0.34, 32.44], [-11.01, -1.14, 30.11], [-10.96, 0.44, 27.66], [-11.09, -2.76, 39.39], [-2.86, -10.74, 37.06], [-2.8, -9.13, 34.75], [-11.06, -2.74, 32.44], [-2.85, -10.73, 30.14], [-2.79, -9.13, 27.87], [-2.91, -12.34, 39.39], [-4.33, -13.13, 37.06], [-4.27, -11.53, 34.75], [-2.89, -12.32, 32.44], [-4.32, -13.11, 30.12], [-4.23, -11.5, 27.57], [-8.28, -2.76, 39.39], [-9.69, -3.55, 37.06], [-9.63, -1.94, 34.75], [-8.25, -2.74, 32.44], [-9.65, -3.54, 30.11], [-9.61, -1.95, 27.83], [-9.75, -5.15, 39.39], [-11.16, -5.95, 37.06], [-11.1, -4.34, 34.75], [-9.72, -5.14, 32.44], [-11.13, -5.94, 30.18], [-11.07, -4.31, 27.89], [-11.22, -7.55, 39.39], [-9.43, 6.03, 37.06], [-12.58, -6.73, 34.75], [-11.19, -7.53, 32.44], [-9.4, 6.04, 30.11], [-12.54, -6.67, 27.88]], "largest_force_eV_per_A": 0.023}, "run_times": ["structure search with the learned potential PET-MAD and D3 (252 atoms): 416 s on 16 vCPUs (AMD EPYC).", "r²SCAN+rVV10 potentials and edges of a bulk crystal in our DFT code (8 atoms): 5 s on 16 vCPUs (AMD EPYC).", "HSE06 band edges of a bulk crystal in our DFT code (8 atoms): 17 s on 16 vCPUs (AMD EPYC).", "r²SCAN+rVV10 relaxation of a slab in our DFT code, 3 runs (108 to 252 atoms): 51 to 880 s each on 16 vCPUs (AMD EPYC, Intel Xeon).", "r²SCAN+rVV10 single point of a slab in our DFT code (252 atoms): 427 s on 60 vCPUs (AMD EPYC).", "r²SCAN+rVV10 single point of a slab in our DFT code, 2 runs (108 to 144 atoms): 111 to 321 s each on 16 vCPUs (AMD EPYC, Intel Xeon)."]}